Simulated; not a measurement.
{"property": "segregation of a dopant, solute or vacancy to a planar fault", "host": "SiC", "host_structure": "4H", "fault": "double Shockley stacking fault (6,2) on (0 0 0 1)", "guest": "Ge on a site of Si, neutral", "series": ["Guests on sites of Si at the double Shockley stacking fault (6,2) on (0 0 0 1) in 4H-SiC"], "definition": "A segregation energy is that of the cell with the guest at a site, less that with it at the reference, 13.5 Å from the fault's middle. A negative one means that the fault binds the guest. The fault's numbers are Zhdanov's, counted towards the Si face. The record is for this charge alone, which needn't be the stable one. The perfect crystal has two unlike sites, and the reference is the lower, which is hexagonal. Far from the fault the cubic one lies 0.033 eV higher in r²SCAN, and that much of such a site's energy isn't the fault's doing.", "method": "r²SCAN in VASP 6.6.1, with plane waves and PAW, in a fixed periodic cell of 288 sites, in which the faults lie 30 Å apart and the guest 10.7 Å from its images. The learned potential PET-MAD, which knows no charge, relaxed 24 starts, with the guest or its neighbours pushed off each site. r²SCAN relaxed every atom, from each ideal site, shaken and without symmetry. It took the PAW files C, Si and Ge_d, and our own optimiser moved the atoms. Any Bader charges are critic2's, on VASP's grid, and any moments are within the PAW spheres. The plane waves had a cutoff of 500 eV, with Gaussian smearing of 0.01 eV, and energies are taken to zero width. The k-mesh was 2×2×1, shifted off Γ. Each final structure was run with and without spin, unless it had closed shells and a gap of over 0.4 eV, and the lower state kept. HSE06 and PBEsol repeated the main sites as single points on r²SCAN's structures, at 500 and 500 eV. The structures were scaled by 1.001 for PBEsol, which brings the pure host to that functional's own volume. HSE06 began from r²SCAN's spin, at the one k-point (¼, ¼, ¼) and with a coarser grid for the orbitals, and its energies add r²SCAN's change from those to its own mesh and grid. There is no spin–orbit coupling, and no vibration or temperature. Neighbours are listed out to 2.30 Å, or to 1.22 times the nearest one's distance if that is more. The clean fault's and the perfect crystal's values are from smaller cells, with their own meshes and cutoffs.", "known_errors": "No segregation energy has been checked against a measurement. Wider or longer cells moved ten guests' energies by 0.003 eV (3%) on average, and at most by 0.019. A search with about three times the starts, and harder shakes, changed one of 32 cases drawn at random by over 0.01 eV: an interstitial H, by 0.08. None of those guests had a lone pair. Any checks and tests that are quoted were made in another program, our DFT code, on like cells. On 33 cases in semiconductors, the two programs' segregation energies differed on average by 0.005 eV (2%) in r²SCAN and 0.004 (2%) in HSE06, and at most by 0.04 of 1.5 eV.", "segregation_energy_on_the_site_nearest_the_fault's_middle_eV": {"r2SCAN": 0.018, "HSE06": 0.018, "PBEsol": 0.017}, "agreement": "The methods agree on the sign. They span 0.001, or 6% of their mean size.", "sites": [{"height_ang": -0.95, "segregation_energy_eV": {"r2SCAN": 0.018, "HSE06": 0.018, "PBEsol": 0.017}, "r2SCAN": {"without_the_guest": {"stacking": "cubic", "neighbours_ang": "3 C at 1.883, 1 C at 1.888"}, "neighbours_ang": "3 C at 1.954, 1 C at 1.958", "move_off_the_site_ang": 0.0, "bader_charge_e": 1.5, "gap_on_a_mesh_that_misses_the_band_edges_eV": 2.32}}, {"height_ang": 1.57, "segregation_energy_eV": {"r2SCAN": 0.018, "HSE06": 0.018, "PBEsol": 0.017}, "r2SCAN": {"without_the_guest": {"stacking": "cubic", "neighbours_ang": "3 C at 1.883, 1 C at 1.888"}, "neighbours_ang": "3 C at 1.953, 1 C at 1.959", "move_off_the_site_ang": 0.0, "bader_charge_e": 1.5, "gap_on_a_mesh_that_misses_the_band_edges_eV": 2.33}}, {"height_ang": -3.46, "segregation_energy_eV": {"r2SCAN": 0.018}, "r2SCAN": {"without_the_guest": {"stacking": "cubic", "neighbours_ang": "3 C at 1.883, 1 C at 1.888"}, "neighbours_ang": "3 C at 1.953, 1 C at 1.959", "move_off_the_site_ang": 0.0, "bader_charge_e": 1.5, "gap_on_a_mesh_that_misses_the_band_edges_eV": 2.31}}, {"height_ang": 4.08, "segregation_energy_eV": {"r2SCAN": 0.02}, "r2SCAN": {"without_the_guest": {"stacking": "cubic", "neighbours_ang": "4 C at 1.884"}, "neighbours_ang": "4 C at 1.954", "move_off_the_site_ang": 0.0, "bader_charge_e": 1.5, "gap_on_a_mesh_that_misses_the_band_edges_eV": 2.32}}, {"height_ang": -13.53, "role": "the reference", "stands_at_eV": 0.0, "r2SCAN": {"without_the_guest": {"stacking": "hexagonal", "neighbours_ang": "3 C at 1.885, 1 C at 1.892"}, "neighbours_ang": "3 C at 1.955, 1 C at 1.963", "move_off_the_site_ang": 0.0, "bader_charge_e": 1.5, "gap_on_a_mesh_that_misses_the_band_edges_eV": 2.3}}, {"height_ang": 14.15, "segregation_energy_eV": {"r2SCAN": 0.033}, "r2SCAN": {"without_the_guest": {"stacking": "cubic", "neighbours_ang": "4 C at 1.883"}, "neighbours_ang": "4 C at 1.953", "move_off_the_site_ang": 0.01, "bader_charge_e": 1.5, "gap_on_a_mesh_that_misses_the_band_edges_eV": 2.31}}], "relaxation_volume_at_the_reference_from_the_cell's_pressure_r2SCAN_ang3": 3.0, "clean_fault_r2SCAN": {"energy_mJ_per_m2": -1.0, "expansion_along_the_normal_ang": -0.014, "volume_for_each_site_ang3": 10.31}, "perfect_crystal_r2SCAN": {"space_group": "P6_3mc (186)", "unstrained_cell_to_which_the_indices_refer": {"a_ang": 3.076, "b_ang": 3.076, "c_ang": 10.071, "alpha": 90.0, "beta": 90.0, "gamma": 120.0}, "bulk_modulus_at_fixed_shape_and_sites_GPa": 228, "unstrained_gap_on_its_own_denser_mesh_eV": 2.61}, "structures_r2SCAN": {"about": "The atoms are those nearest the guest, in Å from it, with z along the fault's normal.", "cell_ang": [[9.228, -5.328, 0.0], [0.0, 10.655, 0.0], [-1.538, 0.888, 30.199]], "at_a_height_of_-0.95_ang": ["Ge 0.000 0.000 0.000", "C -1.595 -0.921 -0.652", "C 1.595 -0.920 -0.652", "C 0.000 1.842 -0.652", "C 0.000 0.000 1.958", "Si -1.548 -2.675 -0.002", "Si 1.548 -2.675 -0.003", "Si 1.543 2.678 -0.002", "Si 3.091 -0.003 -0.002", "Si -3.091 -0.003 -0.002", "Si -1.543 2.678 -0.002", "Si 1.544 0.892 2.530", "Si 0.000 -1.783 2.530", "Si -1.544 0.892 2.530", "Si 1.548 -0.894 -2.528", "Si -1.548 -0.893 -2.528", "Si 0.000 1.787 -2.528"], "at_the_reference": ["Ge 0.000 0.000 0.000", "C 0.000 1.841 -0.657", "C -1.595 -0.921 -0.657", "C 1.595 -0.921 -0.657", "C 0.000 -0.001 1.963", "Si 1.542 2.678 -0.002", "Si -1.542 2.678 -0.002", "Si 3.091 -0.005 -0.002", "Si -1.549 -2.675 -0.002", "Si 1.549 -2.675 -0.002", "Si -3.091 -0.005 -0.002", "Si 0.000 1.783 2.533", "Si 1.547 -0.894 -2.532", "Si -1.544 -0.892 2.533", "Si 1.544 -0.892 2.533", "Si -1.548 -0.893 -2.531", "Si -0.001 1.787 -2.531"]}, "run_times": ["r²SCAN relaxation of the perfect crystal, in VASP (8 atoms): 614 s on 16 vCPUs (AMD EPYC).", "r²SCAN relaxation of a fault, with single points of it and of the perfect crystal, in VASP (24 atoms): 540 s on 32 vCPUs (AMD EPYC).", "a search of a guest's sites and forms on the learned potential PET-MAD (288 atoms): 162 s on 16 vCPUs (AMD EPYC).", "r²SCAN runs of the wide cell without a guest, in VASP, 2 runs (288 atoms): 845 to 5,371 s each on 32 vCPUs (Intel Xeon).", "r²SCAN relaxation and single point of a guest at one site, in VASP, 6 runs (288 atoms): 3,272 to 4,607 s each on 32 vCPUs (AMD EPYC, Intel Xeon).", "HSE06 single points on r²SCAN's structures, in VASP, 3 runs (288 atoms): 2,369 to 2,957 s each on 32 vCPUs (AMD EPYC).", "PBEsol search for the perfect crystal's volume, in VASP (8 atoms): 41 s on 16 vCPUs (AMD EPYC).", "PBEsol single points on r²SCAN's structures, in VASP, 3 runs (288 atoms): 382 to 608 s each on 32 vCPUs (AMD EPYC)."]}